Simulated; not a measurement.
{"series": "O replaced by 2 Cl (7/3 for each (1×1) cell), on bare (-111) faces of the class: oxide", "what_changes": "the material, and with it the slab's cell and thickness", "about": "These values are gathered from the members' own records, and the series may have further members that aren't given here. A pair of members is compared in the methods that have both. The methods disagree on it if two put it in opposite orders, each by more than any stated margin, and it's otherwise too close to tell if one is within that margin. Signs are counted likewise. A percentage is null where the mean size is within the margin. Agreement between methods doesn't show that they're right.", "quantities": [{"quantity": "the mean energy of O(surface) + 2 HCl(g) → 2 Cl(surface) + H₂O(g), in eV", "methods_and_checks": ["r²SCAN+rVV10, on the lowest structures that a search on learned potentials and DFT's relaxations found. A mean or a change counts from the starting surface. RPBE, rev-vdW-DF2 and HSE06 are single points on the r²SCAN+rVV10 structures and lattice, and of those only rev-vdW-DF2 has dispersion. The cell keeps the untreated lattice, so a modified layer can be strained. Energies have no zero-point, thermal or spin–orbit terms, and none is a barrier. These values haven't been checked against measurements."], "members": [{"member": "bare monoclinic HfO₂(-111), at 5.3 per nm²", "note": "Back bonds broken in the cell, besides those of the atoms that were exchanged: 1. Added atoms that lie beneath a neighbour: 4. Atoms other than H, N, O, S and halogens that lie over 1.2 Å from the starting places that they best match: 1 Hf (up to 5.6 Å; 1 lifted by over 1.5 Å, and at most 3.9).", "r²SCAN+rVV10": -1.12, "RPBE": -0.41, "rev-vdW-DF2": -0.94, "HSE06": -0.86}, {"member": "bare monoclinic ZrO₂(-111), at 5.3 per nm²", "note": "Back bonds broken in the cell, besides those of the atoms that were exchanged: 1. Added atoms that lie beneath a neighbour: 4. Atoms other than H, N, O, S and halogens that lie over 1.2 Å from the starting places that they best match: 1 Zr (up to 5.7 Å; 1 lifted by over 1.5 Å, and at most 3.9).", "r²SCAN+rVV10": -1.16, "RPBE": -0.48, "rev-vdW-DF2": -0.99, "HSE06": -0.92}], "agreement": {"margin": 0.03, "all methods": {"on_each_member's_sign": {"agree": 2, "disagree": 0}, "on_each_pair's_order": {"agree": 1, "disagree": 0}}, "RPBE against r²SCAN+rVV10": {"on_each_member's_sign": {"agree": 2, "disagree": 0}, "on_each_pair's_order": {"agree": 1, "disagree": 0}, "mean_difference": 0.695, "mean_absolute_difference_as_percent_of_the_mean_size": 61.0, "mean_absolute_difference_in_changes_between_members_as_percent_of_their_mean_size": 75.0}, "rev-vdW-DF2 against r²SCAN+rVV10": {"on_each_member's_sign": {"agree": 2, "disagree": 0}, "on_each_pair's_order": {"agree": 1, "disagree": 0}, "mean_difference": 0.175, "mean_absolute_difference_as_percent_of_the_mean_size": 15.4, "mean_absolute_difference_in_changes_between_members_as_percent_of_their_mean_size": 25.0}, "HSE06 against r²SCAN+rVV10": {"on_each_member's_sign": {"agree": 2, "disagree": 0}, "on_each_pair's_order": {"agree": 1, "disagree": 0}, "mean_difference": 0.25, "mean_absolute_difference_as_percent_of_the_mean_size": 21.9, "mean_absolute_difference_in_changes_between_members_as_percent_of_their_mean_size": 50.0}}}, {"quantity": "the rise of the vacuum level over the slab's inside, in eV", "methods_and_checks": ["r²SCAN+rVV10, on the lowest structures that a search on learned potentials and DFT's relaxations found. A mean or a change counts from the starting surface. RPBE, rev-vdW-DF2 and HSE06 are single points on the r²SCAN+rVV10 structures and lattice, and of those only rev-vdW-DF2 has dispersion. The cell keeps the untreated lattice, so a modified layer can be strained. Energies have no zero-point, thermal or spin–orbit terms, and none is a barrier. These values haven't been checked against measurements. A rebuilt layer's shift of levels depends on the structure that its search ended in, which all the methods share. In 76 such layers a second search moved it by a mean 22% (0.24 eV) in r²SCAN+rVV10, and by up to 2 eV, with a change of sign. It moved 78 plain overlayers' shifts by a mean 4%, and seven of those by 0.05 to 0.5 eV."], "members": [{"member": "bare monoclinic HfO₂(-111), at 5.3 per nm²", "r²SCAN+rVV10": 2.25, "RPBE": 2.24, "rev-vdW-DF2": 2.07, "HSE06": 2.36}, {"member": "bare monoclinic ZrO₂(-111), at 5.3 per nm²", "r²SCAN+rVV10": 2.31, "RPBE": 2.28, "rev-vdW-DF2": 2.12, "HSE06": 2.4}], "agreement": {"margin": 0.03, "all methods": {"on_each_member's_sign": {"agree": 2, "disagree": 0}, "on_each_pair's_order": {"agree": 1, "disagree": 0}}, "RPBE against r²SCAN+rVV10": {"on_each_member's_sign": {"agree": 2, "disagree": 0}, "on_each_pair's_order": {"agree": 1, "disagree": 0}, "mean_difference": -0.02, "mean_absolute_difference_as_percent_of_the_mean_size": 0.9, "mean_absolute_difference_in_changes_between_members_as_percent_of_their_mean_size": 33.3}, "rev-vdW-DF2 against r²SCAN+rVV10": {"on_each_member's_sign": {"agree": 2, "disagree": 0}, "on_each_pair's_order": {"agree": 1, "disagree": 0}, "mean_difference": -0.185, "mean_absolute_difference_as_percent_of_the_mean_size": 8.1, "mean_absolute_difference_in_changes_between_members_as_percent_of_their_mean_size": 16.7}, "HSE06 against r²SCAN+rVV10": {"on_each_member's_sign": {"agree": 2, "disagree": 0}, "on_each_pair's_order": {"agree": 1, "disagree": 0}, "mean_difference": 0.1, "mean_absolute_difference_as_percent_of_the_mean_size": 4.4, "mean_absolute_difference_in_changes_between_members_as_percent_of_their_mean_size": 33.3}}}]}